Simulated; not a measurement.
{"formula": "CaNbF6", "space_group": "P-1", "property": "magnetic ground state among collinear orders", "method": {"name": "r²SCAN", "program": "dft", "known_error": "On insulators without a U in our tests, it told rightly whether a magnet has a net moment or is an antiferromagnet in 124 of 135, missed measured ordered moments by 0.4 μB on average, and gave an order to 9 of 22 that really have none. Its competing phases and elements may have used one too. Put on one zero, their energies agreed within 0.13 meV per atom in nine of ten, but about one magnetic run in fifty ended in another state."}, "notes": ["The moments are spins alone, and a site's is that within a sphere whose radius is about 0.4 of its atom's shortest bond. That holds only a third to three quarters of a 4d or 5d ion's spin.", "The crystal's structure is within 0.1 Å of space group C2/m."], "caution": "Some of these results are doubtful; see the notes after them.", "values": {"magnetic_order": "ferromagnetic", "kind_of_order_is_decided_in_this_method": false, "net_moment_μB_per_formula_unit": 1.0, "magnetisation_T": 0.077, "site_moments_μB": {"Nb": 0.49}, "list_of_orders_from_another_structure_or_filling": [{"order": "spins opposed in 2/3 of the Nb–Nb pairs at 5.95 Å and 1/3 at 6.01 Å", "energy_meV_per_magnetic_atom": -138}, {"order": "spins opposed in 2/3 of the Nb–Nb pairs at 5.95 Å and 2/3 at 6.01 Å", "energy_meV_per_magnetic_atom": -138}, {"order": "spins opposed in 2/3 of the Nb–Nb pairs at 5.95 Å and half at 6.01 Å", "energy_meV_per_magnetic_atom": -138}, {"order": "parallel spins", "energy_meV_per_magnetic_atom": 0}]}, "structure": {"cell": {"a": 5.858, "b": 5.866, "c": 5.868, "alpha": 62.59, "beta": 62.58, "gamma": 62.62}, "sites": [["Ca", "1a", 0, 0, 0], ["Nb", "1h", 0.5, 0.5, 0.5], ["F", "2i", 0.2578, 0.7441, 0.2747], ["F", "2i", 0.2614, 0.2718, 0.7525], ["F", "2i", 0.2731, 0.7369, 0.7321]], "relaxed_in": "r²SCAN", "starting_structure": "a guess, made by putting other elements into another crystal's structure, and relaxing or resizing it with learned potentials"}, "ground_state": {"method": "r²SCAN", "program": "dft", "energy_above_hull_meV_per_atom": 28}, "notes_on_the_results": {"notes": ["By their coarse meshes of k-points, the list's energies can be several meV off.", "The crystal's relaxation began in space group R-3 with 8 atoms in the primitive cell, and didn't keep that symmetry.", "The magnetic order is undecided, since the lowest states are too close to rank with confidence. One of them has opposed spins and no net moment, and the values are for another.", "This is the lowest state found from eight collinear starts. The list's distances and energies, per Nb, are from rougher runs with fewer k-points, on the structure to which parallel spins first relaxed. With the two compared states relaxed and with the full k-points, the best other state (spins opposed in 2/3 of the pairs at 5.95 Å and 2/3 at 6.01 Å) lies 0.2 meV per Nb higher. The gap depends on the order: in r²SCAN and on the same k-points, another state, with opposed spins and no net moment, has a gap that is 0.05 eV wider. The list leaves out further states, from +9.0 up. In the list, the state at 0 is a metal.", "Parallel spins gain 179 meV per Nb on leaving the crystal's symmetry, under which the electrons share a degenerate level's orbitals equally. That comes from filling some of those orbitals rather than others, together with the distortion, and mostly from the filling if the atoms hardly move.", "The list is from before parallel spins gained 179 meV per Nb, so its differences hold much of that gain, and aren't couplings of the spins.", "Without a U, the gap in r²SCAN of a compound with moments on an open d shell can be several times too narrow."]}}